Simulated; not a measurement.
{"series": "On fluorinated wurtzite ZnO(10-10), with 11.9 F per nm², one Zn atom takes one CO after another", "what_changes": "their number", "about": "These values are gathered from the members' own records, and the series may have further members that aren't given here. A pair of members is compared in the methods that have both. The methods disagree on it if two put it in opposite orders, each by more than any stated margin, and it's otherwise too close to tell if one is within that margin. Signs are counted likewise. A percentage is null where the mean size is within the margin. Agreement between methods doesn't show that they're right.", "quantities": [{"quantity": "the energy to take up the last ligand, in eV", "methods_and_checks": ["A model of a step in thermal atomic layer etching. Materials and reagents are varied systematically, so this pair needn't be a known or workable etch. Each value is the energy of its equation's right side less the left, so a large positive one is a very unfavourable step. What isn't in square brackets is a gas. Each gas is the one written molecule, though some would condense or form dimers, as those of Al and Ga do strongly. Plane-wave PAW DFT, with no zero-point terms. Learned potentials proposed the structures, r²SCAN+rVV10 converged them, and any other method is a single point on those. RPBE has no dispersion term, so can put a state that dispersion binds, as it does a large adsorbed molecule, far too high. This sort of step hasn't been checked against measurements on surfaces. With two or more ligands on the atom, one search alone can miss a far lower form. "], "members": [{"member": "1", "note": "[surface] + CO → [Zn with 1 CO]. With 1 CO, 1 of the surface's own O has changed site. That state's energy includes this, on which the methods can differ much. The whole face can rebuild to a lower form.", "r²SCAN+rVV10": -0.59, "HSE06-D3(BJ)": -0.57, "rev-vdW-DF2": -0.56, "RPBE": -0.48, "ωB97M-V": -0.57}, {"member": "2", "note": "[Zn with 1 CO] + CO → [Zn with 2 CO]. With 1 CO, 1 of the surface's own O has changed site. That state's energy includes this, on which the methods can differ much. With 2 CO, 1 of the surface's own O has changed site. That state's energy includes this, on which the methods can differ much. With 2 CO, the Zn atom has moved 4.6 Å from its site, and is already partly removed. By a learned potential, the surface with 2 CO on its Zn atom is metastable by about 0.3 eV. The whole face can rebuild to a lower form.", "r²SCAN+rVV10": -0.45, "HSE06-D3(BJ)": -0.02, "rev-vdW-DF2": -0.01, "RPBE": 1.04, "ωB97M-V": -0.21}], "agreement": {"margin": 0.03, "all methods but RPBE": {"on_each_member's_sign": {"agree": 1, "disagree": 0, "too_close_to_tell": 1}, "on_each_pair's_order": {"agree": 1, "disagree": 0}}, "all methods": {"on_each_member's_sign": {"agree": 1, "disagree": 1}, "on_each_pair's_order": {"agree": 1, "disagree": 0}}, "HSE06-D3(BJ) against r²SCAN+rVV10": {"on_each_member's_sign": {"agree": 1, "disagree": 0, "too_close_to_tell": 1}, "on_each_pair's_order": {"agree": 1, "disagree": 0}, "mean_difference": 0.225, "mean_absolute_difference_as_percent_of_the_mean_size": 43.3, "mean_absolute_difference_in_changes_between_members_as_percent_of_their_mean_size": 292.9}, "rev-vdW-DF2 against r²SCAN+rVV10": {"on_each_member's_sign": {"agree": 1, "disagree": 0, "too_close_to_tell": 1}, "on_each_pair's_order": {"agree": 1, "disagree": 0}, "mean_difference": 0.235, "mean_absolute_difference_as_percent_of_the_mean_size": 45.2, "mean_absolute_difference_in_changes_between_members_as_percent_of_their_mean_size": 292.9}, "ωB97M-V against r²SCAN+rVV10": {"on_each_member's_sign": {"agree": 2, "disagree": 0}, "on_each_pair's_order": {"agree": 1, "disagree": 0}, "mean_difference": 0.13, "mean_absolute_difference_as_percent_of_the_mean_size": 25.0, "mean_absolute_difference_in_changes_between_members_as_percent_of_their_mean_size": 157.1}, "RPBE against r²SCAN+rVV10": {"on_each_member's_sign": {"agree": 1, "disagree": 1}, "on_each_pair's_order": {"agree": 1, "disagree": 0}, "mean_difference": 0.8, "mean_absolute_difference_as_percent_of_the_mean_size": 153.8, "mean_absolute_difference_in_changes_between_members_as_percent_of_their_mean_size": 985.7}}}, {"quantity": "the energy for the atom to leave with its ligands, in eV", "methods_and_checks": ["A model of a step in thermal atomic layer etching. Materials and reagents are varied systematically, so this pair needn't be a known or workable etch. Each value is the energy of its equation's right side less the left, so a large positive one is a very unfavourable step. What isn't in square brackets is a gas. Each gas is the one written molecule, though some would condense or form dimers, as those of Al and Ga do strongly. Plane-wave PAW DFT, with no zero-point terms. Learned potentials proposed the structures, r²SCAN+rVV10 converged them, and any other method is a single point on those. RPBE has no dispersion term, so can put a state that dispersion binds, as it does a large adsorbed molecule, far too high. This sort of step hasn't been checked against measurements on surfaces. With two or more ligands on the atom, one search alone can miss a far lower form. "], "members": [{"member": "1", "note": "[Zn with 1 CO] → [vacancy] + ZnF₂(CO). With 1 CO, 1 of the surface's own O has changed site. That state's energy includes this, on which the methods can differ much. Around the vacancy, 1 of the surface's own O has changed site. That state's energy includes this, on which the methods can differ much. The whole face can rebuild to a lower form.", "r²SCAN+rVV10": 3.08, "HSE06-D3(BJ)": 2.92, "rev-vdW-DF2": 2.59, "RPBE": 1.8, "ωB97M-V": 3.03}, {"member": "2", "note": "[Zn with 2 CO] → [vacancy] + ZnF₂(CO)₂. With 2 CO, 1 of the surface's own O has changed site. That state's energy includes this, on which the methods can differ much. With 2 CO, the Zn atom has moved 4.6 Å from its site, and is already partly removed. Around the vacancy, 1 of the surface's own O has changed site. That state's energy includes this, on which the methods can differ much. By a learned potential, the surface with 2 CO on its Zn atom is metastable by about 0.3 eV. The whole face can rebuild to a lower form.", "r²SCAN+rVV10": 3.22, "HSE06-D3(BJ)": 2.75, "rev-vdW-DF2": 2.4, "RPBE": 0.72, "ωB97M-V": 3.09}], "agreement": {"margin": 0.03, "all methods but RPBE": {"on_each_member's_sign": {"agree": 2, "disagree": 0}, "on_each_pair's_order": {"agree": 0, "disagree": 1}}, "all methods": {"on_each_member's_sign": {"agree": 2, "disagree": 0}, "on_each_pair's_order": {"agree": 0, "disagree": 1}}, "HSE06-D3(BJ) against r²SCAN+rVV10": {"on_each_member's_sign": {"agree": 2, "disagree": 0}, "on_each_pair's_order": {"agree": 0, "disagree": 1}, "mean_difference": -0.315, "mean_absolute_difference_as_percent_of_the_mean_size": 10.0, "mean_absolute_difference_in_changes_between_members_as_percent_of_their_mean_size": 221.4}, "rev-vdW-DF2 against r²SCAN+rVV10": {"on_each_member's_sign": {"agree": 2, "disagree": 0}, "on_each_pair's_order": {"agree": 0, "disagree": 1}, "mean_difference": -0.655, "mean_absolute_difference_as_percent_of_the_mean_size": 20.8, "mean_absolute_difference_in_changes_between_members_as_percent_of_their_mean_size": 235.7}, "ωB97M-V against r²SCAN+rVV10": {"on_each_member's_sign": {"agree": 2, "disagree": 0}, "on_each_pair's_order": {"agree": 1, "disagree": 0}, "mean_difference": -0.09, "mean_absolute_difference_as_percent_of_the_mean_size": 2.9, "mean_absolute_difference_in_changes_between_members_as_percent_of_their_mean_size": 57.1}, "RPBE against r²SCAN+rVV10": {"on_each_member's_sign": {"agree": 2, "disagree": 0}, "on_each_pair's_order": {"agree": 0, "disagree": 1}, "mean_difference": -1.89, "mean_absolute_difference_as_percent_of_the_mean_size": 60.0, "mean_absolute_difference_in_changes_between_members_as_percent_of_their_mean_size": 871.4}}}, {"quantity": "the energy of the whole removal from this site, in eV", "methods_and_checks": ["A model of a step in thermal atomic layer etching. Materials and reagents are varied systematically, so this pair needn't be a known or workable etch. Each value is the energy of its equation's right side less the left, so a large positive one is a very unfavourable step. What isn't in square brackets is a gas. Each gas is the one written molecule, though some would condense or form dimers, as those of Al and Ga do strongly. Plane-wave PAW DFT, with no zero-point terms. Learned potentials proposed the structures, r²SCAN+rVV10 converged them, and any other method is a single point on those. RPBE has no dispersion term, so can put a state that dispersion binds, as it does a large adsorbed molecule, far too high. This sort of step hasn't been checked against measurements on surfaces. With two or more ligands on the atom, one search alone can miss a far lower form. "], "members": [{"member": "1", "note": "[surface] + CO → [vacancy] + ZnF₂(CO). Around the vacancy, 1 of the surface's own O has changed site. That state's energy includes this, on which the methods can differ much. The whole face can rebuild to a lower form.", "r²SCAN+rVV10": 2.49, "HSE06-D3(BJ)": 2.36, "rev-vdW-DF2": 2.03, "RPBE": 1.32, "ωB97M-V": 2.46}, {"member": "2", "note": "[surface] + 2 CO → [vacancy] + ZnF₂(CO)₂. Around the vacancy, 1 of the surface's own O has changed site. That state's energy includes this, on which the methods can differ much. The whole face can rebuild to a lower form.", "r²SCAN+rVV10": 2.18, "HSE06-D3(BJ)": 2.16, "rev-vdW-DF2": 1.83, "RPBE": 1.28, "ωB97M-V": 2.32}], "agreement": {"margin": 0.03, "all methods but RPBE": {"on_each_member's_sign": {"agree": 2, "disagree": 0}, "on_each_pair's_order": {"agree": 1, "disagree": 0}}, "all methods": {"on_each_member's_sign": {"agree": 2, "disagree": 0}, "on_each_pair's_order": {"agree": 1, "disagree": 0}}, "HSE06-D3(BJ) against r²SCAN+rVV10": {"on_each_member's_sign": {"agree": 2, "disagree": 0}, "on_each_pair's_order": {"agree": 1, "disagree": 0}, "mean_difference": -0.075, "mean_absolute_difference_as_percent_of_the_mean_size": 3.2, "mean_absolute_difference_in_changes_between_members_as_percent_of_their_mean_size": 35.5}, "rev-vdW-DF2 against r²SCAN+rVV10": {"on_each_member's_sign": {"agree": 2, "disagree": 0}, "on_each_pair's_order": {"agree": 1, "disagree": 0}, "mean_difference": -0.405, "mean_absolute_difference_as_percent_of_the_mean_size": 17.3, "mean_absolute_difference_in_changes_between_members_as_percent_of_their_mean_size": 35.5}, "ωB97M-V against r²SCAN+rVV10": {"on_each_member's_sign": {"agree": 2, "disagree": 0}, "on_each_pair's_order": {"agree": 1, "disagree": 0}, "mean_difference": 0.055, "mean_absolute_difference_as_percent_of_the_mean_size": 3.6, "mean_absolute_difference_in_changes_between_members_as_percent_of_their_mean_size": 54.8}, "RPBE against r²SCAN+rVV10": {"on_each_member's_sign": {"agree": 2, "disagree": 0}, "on_each_pair's_order": {"agree": 1, "disagree": 0}, "mean_difference": -1.04, "mean_absolute_difference_as_percent_of_the_mean_size": 44.3, "mean_absolute_difference_in_changes_between_members_as_percent_of_their_mean_size": 87.1}}}]}